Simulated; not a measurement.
{"property": "segregation of a dopant, solute or vacancy to a planar fault", "host": "GaAs", "host_structure": "zinc-blende", "fault": "coherent twin boundary on (1 1 1)", "guest": "Mg on a site of Ga, at a charge of −1", "series": ["Guests on sites of Ga at the coherent twin boundary on (1 1 1) in zinc-blende GaAs"], "definition": "A segregation energy is that of the cell with the guest at a site, less that with it at the reference, 7.8 Å from the fault's middle. A negative one means that the fault binds the guest. The twin is a rotated one, which keeps the crystal's polarity. The cell has a uniform background of opposite charge, and no free carriers. The record is for this charge alone, which needn't be the stable one. The fault is polar: in r²SCAN an electron's potential energy steps by +0.001 eV across it, as the height rises towards the cation face. So a negative guest lies 0.001 eV higher anywhere above the fault, until free carriers screen the step. Its energies are shifted to count from the crystal on the other side, with the repeated cell's own field taken out. Every method takes r²SCAN's step, so they agree more than they otherwise would. ", "method": "r²SCAN in VASP 6.6.1, with plane waves and PAW, in a fixed periodic cell of 240 sites, in which the faults lie 16 Å apart and the guest 13.9 Å from its images. The learned potential PET-MAD, which knows no charge, relaxed 20 starts, with the guest or its neighbours pushed off each site. r²SCAN relaxed every atom, from each ideal site, shaken and without symmetry. It took the PAW files As, Ga and Mg, and our own optimiser moved the atoms. Any Bader charges are critic2's, on VASP's grid, and any moments are within the PAW spheres. The plane waves had a cutoff of 350 eV, with Gaussian smearing of 0.01 eV, and energies are taken to zero width. The k-mesh was 2×2×1, shifted off Γ. Each final structure was run with and without spin, unless it had closed shells and a gap of over 0.4 eV, and the lower state kept. HSE06 and PBEsol repeated the main sites as single points on r²SCAN's structures, at 350 and 350 eV. The structures were scaled by 1.002 for PBEsol, which brings the pure host to that functional's own volume. HSE06 began from r²SCAN's spin, at the one k-point (¼, ¼, ¼) and with a coarser grid for the orbitals, and its energies add r²SCAN's change from those to its own mesh and grid. There is no spin–orbit coupling, and no vibration or temperature. Neighbours are listed out to 3.00 Å, or to 1.22 times the nearest one's distance if that is more. The clean fault's and the perfect crystal's values are from smaller cells, with their own meshes and cutoffs. VASP's warning BRMIX is harmless where it comes from starting a charged cell with neutral atoms' densities.", "known_errors": "No segregation energy has been checked against a measurement. Wider or longer cells moved ten guests' energies by 0.003 eV (3%) on average, and at most by 0.019. A search with about three times the starts, and harder shakes, changed one of 32 cases drawn at random by over 0.01 eV: an interstitial H, by 0.08. None of those guests had a lone pair. Any checks and tests that are quoted were made in another program, our DFT code, on like cells. On 33 cases in semiconductors, the two programs' segregation energies differed on average by 0.005 eV (2%) in r²SCAN and 0.004 (2%) in HSE06, and at most by 0.04 of 1.5 eV.", "segregation_energy_on_the_site_nearest_the_fault's_middle_eV": {"r2SCAN": -0.024, "HSE06": -0.023, "PBEsol": -0.022}, "agreement": "The methods agree on the sign. They span 0.002, or 9% of their mean size.", "sites": [{"height_ang": -1.23, "segregation_energy_eV": {"r2SCAN": -0.024, "HSE06": -0.023, "PBEsol": -0.022}, "r2SCAN": {"without_the_guest": {"stacking": "hexagonal", "neighbours_ang": "3 As at 2.458, 1 As at 2.469"}, "neighbours_ang": "3 As at 2.538, 1 As at 2.546", "move_off_the_site_ang": 0.02, "bader_charge_e": 1.5, "gap_on_a_mesh_that_misses_the_band_edges_eV": 1.63}}, {"height_ang": 2.05, "segregation_energy_eV": {"r2SCAN": -0.014, "HSE06": -0.014, "PBEsol": -0.013}, "r2SCAN": {"without_the_guest": {"stacking": "cubic", "neighbours_ang": "4 As at 2.455"}, "neighbours_ang": "4 As at 2.540", "move_off_the_site_ang": 0.02, "bader_charge_e": 1.5, "gap_on_a_mesh_that_misses_the_band_edges_eV": 1.62}}, {"height_ang": -4.51, "segregation_energy_eV": {"r2SCAN": -0.002}, "r2SCAN": {"without_the_guest": {"stacking": "cubic", "neighbours_ang": "4 As at 2.456"}, "neighbours_ang": "4 As at 2.534", "move_off_the_site_ang": 0.01, "bader_charge_e": 1.5, "gap_on_a_mesh_that_misses_the_band_edges_eV": 1.65}}, {"height_ang": 5.33, "segregation_energy_eV": {"r2SCAN": 0.002}, "r2SCAN": {"without_the_guest": {"stacking": "cubic", "neighbours_ang": "4 As at 2.456"}, "neighbours_ang": "4 As at 2.536", "move_off_the_site_ang": 0.0, "bader_charge_e": 1.5, "gap_on_a_mesh_that_misses_the_band_edges_eV": 1.64}}, {"height_ang": -7.79, "role": "the reference", "stands_at_eV": 0.0, "r2SCAN": {"without_the_guest": {"stacking": "cubic", "neighbours_ang": "4 As at 2.456"}, "neighbours_ang": "3 As at 2.534, 1 As at 2.538", "move_off_the_site_ang": 0.0, "bader_charge_e": 1.5, "gap_on_a_mesh_that_misses_the_band_edges_eV": 1.65}}], "clean_fault_r2SCAN": {"energy_mJ_per_m2": 24.1, "expansion_along_the_normal_ang": 0.014, "volume_for_each_site_ang3": 22.83}, "perfect_crystal_r2SCAN": {"space_group": "F-43m (216)", "unstrained_cell_to_which_the_indices_refer": {"a_ang": 5.672, "b_ang": 5.672, "c_ang": 5.672, "alpha": 90.0, "beta": 90.0, "gamma": 90.0}, "bulk_modulus_at_fixed_shape_and_sites_GPa": 74, "unstrained_gap_on_its_own_denser_mesh_eV": 0.98}, "structures_r2SCAN": {"about": "The atoms are those nearest the guest, in Å from it, with z along the fault's normal.", "cell_ang": [[12.032, -6.947, 0.0], [0.0, 13.893, 0.0], [0.0, 0.0, 32.775]], "at_a_height_of_-1.23_ang": ["Mg 0.000 0.000 0.000", "As 2.065 1.193 -0.867", "As -0.001 -2.386 -0.867", "As -2.066 1.193 -0.866", "As -0.001 -0.001 2.546", "Ga 1.991 1.149 3.301", "Ga 2.039 3.467 -0.041", "Ga 4.022 0.033 -0.041", "Ga -1.983 -3.499 -0.040", "Ga 1.983 -3.499 -0.041", "Ga -2.038 3.467 -0.040", "Ga -4.022 0.032 -0.041", "Ga -0.001 -2.301 3.301", "Ga -1.993 1.149 3.302", "Ga 2.035 1.175 -3.285", "Ga 0.000 -2.350 -3.285", "Ga -2.036 1.175 -3.284"], "at_the_reference": ["Mg 0.000 0.000 0.000", "As 2.067 1.194 -0.848", "As 0.000 -2.388 -0.847", "As -2.068 1.194 -0.847", "As 0.000 0.000 2.538", "Ga -1.989 -1.148 3.297", "Ga 1.991 -1.149 3.297", "Ga 0.001 2.298 3.297", "Ga 2.037 3.468 -0.024", "Ga 4.021 0.030 -0.024", "Ga -1.985 -3.498 -0.024", "Ga 1.985 -3.498 -0.025", "Ga -4.022 0.029 -0.025", "Ga -2.036 3.468 -0.025", "Ga 2.035 1.174 -3.266", "Ga 0.000 -2.351 -3.266", "Ga -2.036 1.174 -3.266"]}, "run_times": ["r²SCAN relaxation of the perfect crystal, in VASP (2 atoms): 119 s on 16 vCPUs (AMD EPYC).", "r²SCAN relaxation of a fault, with single points of it and of the perfect crystal, in VASP, 2 runs (20 to 44 atoms): 1,407 to 1,869 s each on 32 vCPUs (AMD EPYC).", "a search of a guest's sites and forms on the learned potential PET-MAD (240 atoms): 87 s on 16 vCPUs (AMD EPYC).", "r²SCAN runs of the wide cell without a guest, in VASP, 2 runs (240 atoms): 539 to 3,618 s each on 32 vCPUs (AMD EPYC, Intel Xeon).", "r²SCAN relaxation and single point of a guest at one site, in VASP, 5 runs (240 atoms): 1,756 to 2,424 s each on 32 vCPUs (AMD EPYC, Intel Xeon).", "HSE06 single points on r²SCAN's structures, in VASP, 3 runs (240 atoms): 4,654 to 6,184 s each on 32 vCPUs (AMD EPYC).", "PBEsol search for the perfect crystal's volume, in VASP (2 atoms): 22 s on 16 vCPUs (Intel Xeon).", "PBEsol single points on r²SCAN's structures, in VASP, 3 runs (240 atoms): 354 to 413 s each on 32 vCPUs (AMD EPYC, Intel Xeon)."]}